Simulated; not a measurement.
{"series": "Pairs of an interstitial H with a defect on a site of Zr in monoclinic ZrO2, at the charge -2", "what_changes": "the partner", "about": "These values are gathered from the members' own records, and the series may have further members that aren't given here. A pair of members is compared in the methods that have both. The methods disagree on it if two put it in opposite orders, each by more than any stated margin, and it's otherwise too close to tell if one is within that margin. Signs are counted likewise. A percentage is null where the mean size is within the margin. Agreement between methods doesn't show that they're right.", "quantities": [{"quantity": "the relaxation volume with the Fermi level tied to the valence band's edge, in Å³", "methods_and_checks": ["Plane-wave PAW DFT, from supercells' stresses, with each method on its own lattice. Against measurements, and as a share of their mean size, HSE06 missed the volumes of 12 dopants in Si, Ge, GaAs and diamond by 20% on average, the pressure shifts of 16 levels in Si, Ge, GaAs and InP by 19%, and the traceless dipoles of 6 defects in Si and diamond by 26%, with every clear sign right. Most of those levels' shifts are largely the band's own. No other host was checked, and so no oxide or nitride."], "members": [{"member": "Al on a site of Zr", "HSE06": -1.5, "DD-r²SCAN": 2.0, "r²SCAN": 1.8}, {"member": "La on a site of Zr", "HSE06": 13.7, "DD-r²SCAN": 16.4, "r²SCAN": 16.5}, {"member": "Sc on a site of Zr", "note": "In the search this pair lay above its separated parts at every Fermi level, so it isn't bound, and would last only while they can't move.", "HSE06": 3.2, "DD-r²SCAN": 6.0, "r²SCAN": 5.9}, {"member": "Y on a site of Zr", "note": "In the search this pair lay above its separated parts at every Fermi level, so it isn't bound, and would last only while they can't move.", "HSE06": 11.3, "DD-r²SCAN": 15.7, "r²SCAN": 15.5}], "agreement": {"margin": 0.7, "all methods": {"on_each_member's_sign": {"agree": 3, "disagree": 1}, "on_each_pair's_order": {"agree": 5, "disagree": 0, "too_close_to_tell": 1}}, "DD-r²SCAN against HSE06": {"on_each_member's_sign": {"agree": 3, "disagree": 1}, "on_each_pair's_order": {"agree": 5, "disagree": 0, "too_close_to_tell": 1}, "mean_difference": 3.35, "mean_absolute_difference_as_percent_of_the_mean_size": 45.1, "mean_absolute_difference_in_changes_between_members_as_percent_of_their_mean_size": 10.8}, "r²SCAN against HSE06": {"on_each_member's_sign": {"agree": 3, "disagree": 1}, "on_each_pair's_order": {"agree": 6, "disagree": 0}, "mean_difference": 3.25, "mean_absolute_difference_as_percent_of_the_mean_size": 43.8, "mean_absolute_difference_in_changes_between_members_as_percent_of_their_mean_size": 9.3}}}]}